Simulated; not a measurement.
{"property": "how strain changes a point defect's energies", "host": "fluorite-type CaF2", "formula": "CaF2", "defect": "La on a site of Ca paired with a vacancy of F", "symbol": "La_Ca–v_F", "method": "Plane-wave PAW DFT, in a supercell of 120 sites with one k-point away from Γ, Gaussian smearing of 0.01 eV and no symmetry, at 0 K and without vibrations, dispersion or spin–orbit coupling. Each charge starts from its own lowest site, structure and spin, which a search of many sites, rebonded shapes and random moves had found in r²SCAN and HSE06, without strain and with an older build. HSE06 relaxed the atoms to 0.005 eV/Å without strain, and to 0.01 at each strain of the series. DD-r²SCAN and r²SCAN each moved the atoms again, without strain. Each method has its own lattice and elastic constants, and its cutoff's middle is 510 eV in HSE06, 570 eV in DD-r²SCAN and 570 eV in r²SCAN. DD-r²SCAN is a dielectric-dependent global hybrid on r²SCAN, whose 45.6% of exact exchange is the inverse of r²SCAN's optical permittivity. G₀W₀ gives only the slope of the host's gap, on r²SCAN's orbitals and lattice and among 4×4×4 k-points. Each relaxed cell was searched for lower electronic states, with an open shell's net spin held. A strained one starts from the unstrained structure and magnetic order, so another form may come lower under strain. Dipoles come from the stress less the perfect supercell's, averaged over the defect's own symmetry. Charged formation energies have Kumagai and Oba's correction, with r²SCAN's static permittivity and its slope in the strain. Their dipoles take the band edge's own slope, in place of the program's estimated offset.", "known_error": "Against measurements, and as a share of their mean size, HSE06 missed the volumes of 12 dopants in Si, Ge, GaAs and diamond by 20% on average, the pressure shifts of 16 levels in Si, Ge, GaAs and InP by 19%, and the traceless dipoles of 6 defects in Si and diamond by 26%, with every clear sign right. Most of those levels' shifts are largely the band's own. No other host was checked, and so no oxide or nitride.", "definitions": "Strain and stress are positive in tension. The conventional cell's a lies along x and its b in the plane of x and y, and tensors are listed as xx, yy, zz, yz, xz and xy. The elastic dipole is minus the formation energy's slope in the strain, with the atoms' chemical potentials fixed. The relaxation volume is that energy's slope in the pressure, where 1 Å³ is 6.24 meV/GPa. It's the crystal's change of volume at a fixed number of sites. An atom's listed neighbours are only its nearest, and may leave out bonds that are over about a tenth longer. So these volumes and the series leave out the new site that a vacancy's atom may take elsewhere, which its formation volume and enthalpy would include. A charged defect's values depend on where its electrons go, and have the Fermi level tied to the valence band's top unless they name the conduction band. Where a strain splits either edge, dipoles and slopes take its mean, while the series takes the highest valence state and the lowest conduction one. Under biaxial strain the crystal is a film on the named plane with a free face, and under uniaxial stress a bar along the named direction with free sides, both by linear elasticity. Planes or directions that are alike in HSE06 are listed apart where another method tells them apart. They may be alike only by chance. Otherwise that method's state has less symmetry, or a slight distortion was averaged away in HSE06, and then which of them is singled out is arbitrary. Slopes are for the printed orientation under each equivalent plane or direction. The series takes at each sign the one that lowers the energy most, as if the defect could turn. Each charge is oriented and turned by itself, so the difference of two charges' printed slopes needn't be a level's.", "notes": ["By the search it can also take the charge -2 and +2, at which it wasn't strained.", "All the methods share a supercell and k-point that needn't have the host's symmetry. Where an unpaired electron has nearly equal orbitals to choose from, that can pick one or turn the dipole."], "host_crystal": {"space_group": "Fm-3m", "a_b_c_Å": {"HSE06": [5.468, 5.468, 5.468], "DD-r²SCAN": [5.404, 5.404, 5.404], "r²SCAN": [5.438, 5.438, 5.438]}, "volume_per_atom_Å3": {"HSE06": 13.62, "DD-r²SCAN": 13.15, "r²SCAN": 13.4}, "bulk_modulus_GPa": {"HSE06": 83, "DD-r²SCAN": 95, "r²SCAN": 89}, "elastic_constants_in_HSE06_GPa": {"C11": 165, "C12": 43, "C44": 32}, "band_gap_eV": {"HSE06": 9.34, "DD-r²SCAN": 12.89, "r²SCAN": 8.03}, "gap_under_pressure_meV_per_GPa": {"HSE06": 76.0, "DD-r²SCAN": 70.9, "r²SCAN": 67.1, "G₀W₀": 65.9}, "dipole_to_add_per_unit_charge_for_the_conduction_band_in_HSE06_eV": [6.3, 6.3, 6.3, 0.0, 0.0, 0.0]}, "states": [{"charge": 1, "net_spin_μB": 1, "structure_in_HSE06": {"point_group_within_0.04_Å": "3m", "in_words": "One La has 7 F at 2.38 to 2.42 Å, and lies on a site of Ca, which in the perfect crystal has 8 neighbours at a mean 2.37 Å. A site of F, which in the perfect crystal has 4 neighbours at a mean 2.37 Å, is empty, with 1 La at 2.35 Å and 3 Ca at 2.46 Å from its middle. The largest moments, in μB, are 0.33 on La, 0.15 on Ca, 0.15 on Ca and 0.15 on Ca.", "nearest_atoms_Å": ["La -0.68 0.68 0.68", "F -2.06 -0.70 -0.70", "F 0.70 2.06 -0.69", "F 0.70 -0.69 2.06", "F 0.69 2.07 2.07", "F -2.06 2.06 -0.70", "F -2.06 -0.70 2.06", "F -2.08 2.07 2.07", "Ca 2.11 0.72 -2.11", "Ca 2.11 -2.11 0.71", "Ca -0.72 -2.11 -2.11"]}, "Bader_charges_and_volumes_in_HSE06": "La +1.83 e and 26.7 Å³; the perfect host's Ca +1.71 e and 11.4 Å³; the perfect host's F -0.86 e and 14.6 Å³", "elastic_dipole_eV": {"HSE06": [5.2, 5.2, 5.2, -0.3, 0.3, 0.3], "DD-r²SCAN": [6.2, 6.2, 6.2, -0.3, 0.3, 0.3], "r²SCAN": [5.8, 5.8, 5.8, -0.3, 0.3, 0.3]}, "relaxation_volume_Å3": {"HSE06": 9.9, "DD-r²SCAN": 10.5, "r²SCAN": 10.5}, "relaxation_volume_with_the_Fermi_level_at_the_conduction_band_Å3": {"HSE06": 22.1, "DD-r²SCAN": 21.9, "r²SCAN": 21.2}, "slopes_of_the_formation_energy": {"meV_per_%_of_biaxial_strain": {"(0 0 1), (0 1 0), (1 0 0)": {"HSE06": -76, "DD-r²SCAN": -89, "r²SCAN": -84}}, "meV_per_%_of_strain_under_uniaxial_stress": {"[1 1 0], [1 0 1], [0 1 -1]": {"HSE06": -24, "DD-r²SCAN": -30, "r²SCAN": -27}, "[1 -1 0], [1 0 -1], [0 1 1]": {"HSE06": -16, "DD-r²SCAN": -20, "r²SCAN": -17}}}}, {"charge": 0, "net_spin_μB": 0, "structure_in_HSE06": {"point_group_within_0.1_Å": "3m", "in_words": "One La has 7 F at 2.40 to 2.56 Å, and lies on a site of Ca, which in the perfect crystal has 8 neighbours at a mean 2.37 Å. A site of F, which in the perfect crystal has 4 neighbours at a mean 2.37 Å, is empty, with 1 La at 2.27 Å and 3 Ca at 2.35 Å from its middle.", "nearest_atoms_Å": ["La 0.66 0.66 0.66", "Ca -2.03 0.66 -2.03", "Ca -2.03 -2.03 0.66", "Ca 0.66 -2.03 -2.03", "F 2.19 -0.65 -0.65", "F -0.65 2.19 -0.65", "F -0.65 -0.65 2.19", "F 2.09 -0.68 2.09", "F -0.68 2.09 2.09", "F 2.09 2.09 -0.68", "F 2.13 2.14 2.14"]}, "Bader_charges_and_volumes_in_HSE06": "La +1.30 e and 31.3 Å³", "elastic_dipole_eV": {"HSE06": [7.0, 7.0, 7.0, 0.3, 0.3, 0.3], "DD-r²SCAN": [8.1, 8.1, 8.1, 0.3, 0.3, 0.3], "r²SCAN": [7.5, 7.5, 7.5, 0.1, 0.1, 0.1]}, "relaxation_volume_Å3": {"HSE06": 13.4, "DD-r²SCAN": 13.7, "r²SCAN": 13.4}, "slopes_of_the_formation_energy": {"meV_per_%_of_biaxial_strain": {"(0 0 1), (0 1 0), (1 0 0)": {"HSE06": -103, "DD-r²SCAN": -116, "r²SCAN": -108}}, "meV_per_%_of_strain_under_uniaxial_stress": {"[1 1 0], [0 1 1], [1 0 1]": {"HSE06": -31, "DD-r²SCAN": -36, "r²SCAN": -31}, "[1 -1 0], [1 0 -1], [0 1 -1]": {"HSE06": -23, "DD-r²SCAN": -29, "r²SCAN": -27}}}}, {"charge": -1, "net_spin_μB": 1, "structure_in_HSE06": {"point_group_within_0.04_Å": "m", "in_words": "One La has 6 F at 2.46 to 2.52 Å and 1 F at 2.67 Å, and lies 0.20 Å from a site of Ca, which in the perfect crystal has 8 neighbours at a mean 2.37 Å. A site of F, which in the perfect crystal has 4 neighbours at a mean 2.37 Å, is empty, with 1 La at 2.17 Å and 3 Ca at 2.26 to 2.32 Å from its middle. The largest moments, in μB, are 0.46 on La and 0.19 on Ca.", "nearest_atoms_Å": ["La 0.62 0.64 0.62", "Ca -1.92 0.67 -1.92", "Ca -1.98 -1.96 0.71", "Ca 0.71 -1.96 -1.98", "F -0.65 2.34 -0.64", "F 2.31 -0.71 -0.63", "F -0.62 -0.70 2.31", "F -0.65 2.16 2.17", "F 2.17 2.15 -0.65", "F 2.14 -0.69 2.13", "F 2.17 2.16 2.17"]}, "Bader_charges_and_volumes_in_HSE06": "La +0.77 e and 36.1 Å³", "elastic_dipole_eV": {"HSE06": [9.9, 10.5, 9.9, 0.0, 0.1, 0.0], "DD-r²SCAN": [10.8, 11.8, 10.8, -0.1, 0.0, -0.1], "r²SCAN": [10.1, 10.7, 10.1, -0.1, 0.0, -0.1]}, "relaxation_volume_Å3": {"HSE06": 19.4, "DD-r²SCAN": 18.9, "r²SCAN": 18.4}, "relaxation_volume_with_the_Fermi_level_at_the_conduction_band_Å3": {"HSE06": 7.2, "DD-r²SCAN": 7.5, "r²SCAN": 7.7}, "slopes_of_the_formation_energy": {"meV_per_%_of_biaxial_strain": {"(0 0 1), (1 0 0)": {"HSE06": -152, "DD-r²SCAN": -165, "r²SCAN": -151}, "(0 1 0)": {"HSE06": -143, "DD-r²SCAN": -150, "r²SCAN": -141}}, "meV_per_%_of_strain_under_uniaxial_stress": {"[1 1 0], [1 -1 0], [0 1 1], [0 1 -1]": {"HSE06": -39, "DD-r²SCAN": -46, "r²SCAN": -40}, "[1 0 -1]": {"HSE06": -35, "DD-r²SCAN": -41, "r²SCAN": -38}, "[1 0 1]": {"HSE06": -39, "DD-r²SCAN": -42, "r²SCAN": -37}}}}], "levels": [{"transition": "(+1/0)", "above_the_valence_band_eV": {"HSE06": 7.68, "DD-r²SCAN": 10.19, "r²SCAN": 6.66}, "growth_of_its_distance_from_the_valence_band_meV_per_GPa": {"HSE06": 22, "DD-r²SCAN": 20, "r²SCAN": 19}, "growth_of_its_distance_from_the_conduction_band_meV_per_GPa": {"HSE06": 54, "DD-r²SCAN": 51, "r²SCAN": 49}}, {"transition": "(0/-1)", "above_the_valence_band_eV": {"HSE06": 8.87, "DD-r²SCAN": 11.28, "r²SCAN": 7.67}, "growth_of_its_distance_from_the_valence_band_meV_per_GPa": {"HSE06": 37, "DD-r²SCAN": 32, "r²SCAN": 31}, "growth_of_its_distance_from_the_conduction_band_meV_per_GPa": {"HSE06": 39, "DD-r²SCAN": 39, "r²SCAN": 36}}], "agreement_of_the_methods": "Each of the defect's volumes and slopes has 3 methods. Of the 20 that aren't close to zero, they agree on every sign, and their range is a median 11% of the largest size. They agree on the order of the charges' volumes. With r²SCAN in a supercell of 240 sites with its own shape and k-point, the relaxation volume of the charge +1 is 10.4 Å³ against 10.5, which differs by 0% of the host's volume per atom. Its dipole's components change by up to 0.0 eV and its principal values by 0.0, of at most 6.2. With r²SCAN in a supercell of 240 sites with its own shape and k-point, the relaxation volume of the charge 0 is 13.5 Å³ against 13.4, which differs by 0% of the host's volume per atom. Its dipole's components change by up to 0.0 eV and its principal values by 0.0, of at most 7.8. With r²SCAN in a supercell of 240 sites with its own shape and k-point, the relaxation volume of the charge -1 is 18.4 Å³ against 18.4, which differs by 0% of the host's volume per atom. Its dipole's components change by up to 0.0 eV and its principal values by 0.0, of at most 10.7.", "series_in_HSE06": {"hydrostatic_pressure": {"volume_change_%": [-1.5, 0.0, 1.5], "pressure_GPa": [1.3, 0.0, -1.21], "band_gap_eV": [9.437, 9.341, 9.246], "charge_+1": {"change_in_formation_energy_meV": [78, 0, -76], "the_same_at_the_conduction_band_meV": [174, 0, -170], "mean_distance_from_La_to_its_7_nearest_F_Å": [2.387, 2.394, 2.402], "mean_distance_from_an_empty_site_of_F_to_its_neighbours_Å": [2.414, 2.431, 2.447]}, "charge_0": {"change_in_formation_energy_meV": [106, 0, -104], "mean_distance_from_La_to_its_7_nearest_F_Å": [2.43, 2.438, 2.445], "mean_distance_from_an_empty_site_of_F_to_its_neighbours_Å": [2.311, 2.327, 2.343]}, "charge_-1": {"change_in_formation_energy_meV": [151, 0, -149], "mean_distance_from_La_to_its_7_nearest_F_Å": [2.514, 2.524, 2.534], "mean_distance_from_an_empty_site_of_F_to_its_neighbours_Å": [2.251, 2.267, 2.282]}, "(+1/0)_above_the_valence_band_eV": [7.711, 7.683, 7.655], "(0/-1)_above_the_valence_band_eV": [8.915, 8.87, 8.824]}, "biaxial_strain_on_(0 0 1)_unless_another_is_named": {"strain_%": [-2.0, -1.0, 0.0, 1.0, 2.0], "stress_GPa": [-3.94, -1.91, 0.0, 1.8, 3.49], "volume_change_per_unit_strain": 1.48, "band_gap_eV": [9.45, 9.402, 9.341, 9.188, 9.03], "rise_of_the_valence_top_beyond_its_mean_slope_meV": [63, 29, 0, 56, 113], "charge_+1": {"change_in_formation_energy_meV": [210, 104, 0, -20, -42], "the_same_at_the_conduction_band_meV": [319, 165, 0, -173, -353], "mean_distance_from_La_to_its_7_nearest_F_Å": [2.379, 2.387, 2.394, 2.402, 2.409], "mean_distance_from_an_empty_site_of_F_to_its_neighbours_Å": [2.398, 2.414, 2.431, 2.448, 2.464]}, "charge_0": {"change_in_formation_energy_meV": [203, 102, 0, -104, -209], "mean_distance_from_La_to_its_7_nearest_F_Å": [2.422, 2.43, 2.438, 2.445, 2.453], "mean_distance_from_an_empty_site_of_F_to_its_neighbours_Å": [2.297, 2.311, 2.327, 2.343, 2.36]}, "charge_-1": {"plane": ["(0 1 0)", "(0 1 0)", null, "(0 0 1)", "(0 0 1)"], "change_in_formation_energy_meV": [208, 109, 0, -208, -426], "mean_distance_from_La_to_its_7_nearest_F_Å": [2.505, 2.514, 2.524, 2.534, 2.545], "mean_distance_from_an_empty_site_of_F_to_its_neighbours_Å": [2.239, 2.252, 2.267, 2.283, 2.299]}, "(+1/0)_above_the_valence_band_eV": [7.676, 7.682, 7.683, 7.6, 7.516], "(0/-1)_above_the_valence_band_eV": [8.875, 8.877, 8.87, 8.765, 8.653]}, "uniaxial_stress_along_[1 1 0]_unless_another_is_named": {"strain_%": [-1.0, 0.0, 1.0], "stress_GPa": [-0.98, 0.0, 0.94], "volume_change_per_unit_strain": 0.38, "band_gap_eV": [9.358, 9.341, 9.302], "rise_of_the_valence_top_beyond_its_mean_slope_meV": [7, 0, 14], "charge_+1": {"direction": ["[1 -1 0]", null, "[1 1 0]"], "change_in_formation_energy_meV": [23, 0, -9], "the_same_at_the_conduction_band_meV": [40, 0, -48], "mean_distance_from_La_to_its_7_nearest_F_Å": [2.393, 2.394, 2.397], "mean_distance_from_an_empty_site_of_F_to_its_neighbours_Å": [2.427, 2.431, 2.435]}, "charge_0": {"direction": ["[1 -1 0]", null, "[1 1 0]"], "change_in_formation_energy_meV": [24, 0, -30], "mean_distance_from_La_to_its_7_nearest_F_Å": [2.435, 2.438, 2.439], "mean_distance_from_an_empty_site_of_F_to_its_neighbours_Å": [2.322, 2.327, 2.33]}, "charge_-1": {"direction": ["[1 0 -1]", null, "[1 -1 0]"], "change_in_formation_energy_meV": [28, 0, -54], "mean_distance_from_La_to_its_7_nearest_F_Å": [2.521, 2.524, 2.528], "mean_distance_from_an_empty_site_of_F_to_its_neighbours_Å": [2.261, 2.267, 2.271]}, "(+1/0)_above_the_valence_band_eV": [7.685, 7.683, 7.663], "(0/-1)_above_the_valence_band_eV": [8.874, 8.87, 8.846]}}, "run_times": ["HSE06 relaxation and search for lower states of the perfect supercell, in the DFT code (120 atoms): 22 s on one H200.", "HSE06 relaxation and search for lower states, in the DFT code, 3 runs (119 atoms): 27 to 29 s each on one H100.", "HSE06 relaxations and searches for lower states under strain of the perfect supercell, in the DFT code, 6 runs (120 atoms): 34 to 66 s each on one H200.", "HSE06 relaxations and searches for lower states under strain, in the DFT code, 3 runs (119 atoms): 128 to 176 s each on one H100.", "DD-r²SCAN relaxation and search for lower states of the perfect supercell, in the DFT code (120 atoms): 37 s on one H200.", "DD-r²SCAN relaxation and search for lower states, in the DFT code, 3 runs (119 atoms): 33 to 49 s each on one H100.", "r²SCAN relaxation and search for lower states of the perfect supercell, in the DFT code (120 atoms): 142 s on 8 vCPUs (AMD EPYC).", "r²SCAN relaxation and search for lower states, in the DFT code, 3 runs (119 atoms): 192 to 1,324 s each on 8 vCPUs (AMD EPYC 9755).", "r²SCAN relaxation and search for lower states of the perfect supercell, in the DFT code (240 atoms): 1,092 s on 16 vCPUs (Intel Xeon).", "r²SCAN relaxation and search for lower states, in the DFT code, 3 runs (239 atoms): 518 to 2,779 s each on 16 vCPUs (AMD EPYC 9755, Intel Xeon 6975P-C)."]}